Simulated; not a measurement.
{"property": "energy of slip along a plane", "host": "IrAl", "host_structure": "B2", "slip": "slip by 1/2[1 1 -1] on (1 1 2)", "series": ["The slip by 1/2[1 1 -1] on (1 1 2) in B2 crystals", "Slip in B2 IrAl"], "definition": "It's the generalised stacking-fault energy: the excess over the perfect crystal, for each unit of area, as the crystal above a plane slips on that below. Its highest value is the unstable fault energy, and isn't a dislocation's Peierls barrier. On the straight path the atoms and the cell relax only along the normal. No atom relaxes along the vector, and the plane keeps its smallest cell, so a lower route may exist.", "method": "r²SCAN, with plane waves and PAW, in a leaning periodic cell of 36 atoms with no vacuum, and one slip plane in its 22 Å. The learned potential PET-MAD mapped 99 shifts, up to 0.9 Å to either side of the straight path. It found no route over 4% lower, and r²SCAN's top fell by under 2% when it was shaken and freed sideways. The plane waves faded out smoothly about a cutoff of 570 eV, with Gaussian smearing of 0.2 eV, and energies are taken to zero width. It was relaxed on 8×7×2 k-points, and its energy is on 13×11×2. The DFT code's search for lower electronic states ran on each final structure, on the coarser mesh, and included magnetic ones. PBEsol, RPBE and LDA repeated the highest points and the end as single points on r²SCAN's structures, at 330, 330 and 330 eV. The structures were scaled by 0.999 for PBEsol, 1.013 for RPBE and 0.992 for LDA, which brings the pure host to that functional's own volume. There is no spin–orbit coupling, and no vibration or temperature. Neighbours are listed out to 3.16 Å, or to 1.22 times the nearest one's distance if that is more.", "known_errors": "The energy of slip hasn't been checked against measurements. Cells half as long again moved six curves' tops by 0.3% on average. A search on a wider grid, with about four times the points, found no lower unbroken path for any of 20 curves drawn at random.", "geometry_r2SCAN": {"vector_in_the_printed_cells_ang": [0.0, -2.593, 0.0], "its_length_ang": 2.593, "gap_between_the_atomic_planes_ang": 1.222}, "straight_path": {"highest_energy_mJ_per_m2": {"r2SCAN": 1685, "PBEsol": 1580, "RPBE": 1446, "LDA": 1624}, "agreement": "The methods agree on the sign. They span 239, or 15% of their mean size.", "its_share_of_the_vector": 1.0, "remark": "The energy rises to the end, so no barrier holds the fault there.", "steepest_slope_r2SCAN_GPa": 14.88, "curve_r2SCAN": {"share_of_the_vector": [0.1, 0.2, 0.3, 0.4, 0.5, 0.6, 0.7, 0.8, 0.9, 1.0], "energy_mJ_per_m2": [203, 577, 865, 1049, 1143, 1170, 1190, 1318, 1520, 1685], "restoring_stress_GPa": [13.37, 13.65, 9.17, 5.2, 1.99, -0.2, 2.66, 7.09, 7.84, 4.5], "expansion_along_the_normal_ang": [0.01, 0.07, 0.14, 0.21, 0.26, 0.29, 0.3, 0.3, 0.29, 0.28], "shortest_distance_across_the_plane_ang": ["Ir–Al 2.54", "Al–Ir 2.54", "Al–Ir 2.56", "Ir–Al 2.59", "Al–Ir 2.63", "Ir–Al 2.67", "Al–Al 2.69", "Al–Al 2.71", "Al–Al 2.76", "Al–Al 2.76"]}, "at_the_highest_point_r2SCAN": {"on_the_coarser_mesh_mJ_per_m2": 1682, "nearest_inequivalent_atoms": [{"element": "Ir", "height_ang": -0.88, "neighbours_ang": "1 Al at 2.496, 2 Al at 2.521, 2 Al at 2.594, 2 Ir at 2.844, 1 Ir at 2.947, 1 Ir at 2.954, 2 Ir at 2.959", "bader_charge_e": -2.21}, {"element": "Al", "height_ang": -0.81, "neighbours_ang": "2 Ir at 2.584, 2 Ir at 2.594, 1 Ir at 2.605, 2 Al at 2.762, 1 Al at 2.818, 2 Al at 2.958, 1 Al at 2.968", "bader_charge_e": 1.96}, {"element": "Al", "height_ang": 0.74, "neighbours_ang": "2 Ir at 2.584, 2 Ir at 2.594, 1 Ir at 2.605, 2 Al at 2.762, 1 Al at 2.818, 2 Al at 2.958, 1 Al at 2.968", "bader_charge_e": 1.96}, {"element": "Ir", "height_ang": 0.81, "neighbours_ang": "1 Al at 2.496, 2 Al at 2.521, 2 Al at 2.594, 2 Ir at 2.844, 1 Ir at 2.947, 1 Ir at 2.954, 2 Ir at 2.959", "bader_charge_e": -2.21}, {"element": "Al", "height_ang": 1.87, "neighbours_ang": "2 Ir at 2.521, 2 Ir at 2.594, 2 Ir at 2.643, 1 Ir at 2.675, 1 Al at 2.818, 2 Al at 2.958, 3 Al at 3.019", "bader_charge_e": 2.23}, {"element": "Ir", "height_ang": 1.94, "neighbours_ang": "1 Al at 2.555, 4 Al at 2.585, 2 Al at 2.594, 1 Ir at 2.954, 2 Ir at 2.959, 3 Ir at 3.007", "bader_charge_e": -2.29}], "cell_ang": [[4.234, 0.0, 0.0], [0.0, 5.185, 0.0], [0.0, -2.593, 22.274]], "atoms_ang": ["Ir 2.117 3.457 0.475", "Al 2.117 0.864 0.474", "Ir 0.000 1.728 1.690", "Al 0.000 4.321 1.698", "Ir 2.117 0.000 2.913", "Al 2.117 2.593 2.922", "Ir 0.000 3.457 4.126", "Al 0.000 0.864 4.147", "Ir 2.117 1.728 5.349", "Al 2.117 4.321 5.365", "Ir 0.000 0.000 6.561", "Al 0.000 2.593 6.615", "Ir 2.117 3.457 7.767", "Al 2.117 0.864 7.812", "Ir 0.000 1.728 9.020", "Al 0.000 -0.864 9.092", "Ir 2.117 0.000 10.154", "Al 2.117 2.593 10.224", "Ir 0.000 0.864 11.845", "Al 0.000 3.457 11.775", "Ir 2.117 -0.864 12.979", "Al 2.117 1.728 12.907", "Ir 0.000 2.593 14.232", "Al 0.000 0.000 14.187", "Ir 2.117 0.864 15.438", "Al 2.117 -1.728 15.384", "Ir 0.000 -0.864 16.650", "Al 0.000 1.728 16.634", "Ir 2.117 2.593 17.873", "Al 2.117 0.000 17.852", "Ir 0.000 0.864 19.086", "Al 0.000 -1.728 19.077", "Ir 2.117 -0.864 20.309", "Al 2.117 1.728 20.301", "Ir 0.000 2.593 21.525", "Al 0.000 0.000 21.525"]}}, "straight_path's_end": "It still bears a restoring stress of +4.5 GPa in r²SCAN, so it isn't at a minimum, and its energy would fall if it relaxed along the vector.", "energy_at_the_straight_path's_end_mJ_per_m2": {"r2SCAN": 1685, "PBEsol": 1580, "RPBE": 1446, "LDA": 1624}, "perfect_crystal_r2SCAN": {"space_group": "Pm-3m (221)", "unstrained_cell_to_which_the_indices_refer": {"a_ang": 2.994, "b_ang": 2.994, "c_ang": 2.994, "alpha": 90.0, "beta": 90.0, "gamma": 90.0}, "bulk_modulus_at_fixed_shape_and_sites_GPa": 250, "atoms": [{"element": "Ir", "neighbours_ang": "8 Al at 2.593, 6 Ir at 2.994", "bader_charge_e": -2.33}, {"element": "Al", "neighbours_ang": "8 Ir at 2.593, 6 Al at 2.994", "bader_charge_e": 2.33}]}, "run_times": ["r²SCAN relaxation of the perfect crystal, in the DFT code (2 atoms): 17 s on 8 vCPUs (AMD EPYC).", "a search of paths of slip on the learned potential PET-MAD (22 atoms): 26 s on 16 vCPUs (AMD EPYC).", "r²SCAN single points of the perfect crystal, in the DFT code (36 atoms): 199 s on 8 vCPUs (AMD EPYC).", "r²SCAN relaxations and single points along a slip, in the DFT code, 11 runs (36 atoms): 146 to 626 s each on 16 vCPUs (AMD EPYC).", "PBEsol search for the perfect crystal's volume, in the DFT code (2 atoms): 5 s on 8 vCPUs (AMD EPYC).", "PBEsol single points on r²SCAN's structures, in the DFT code (36 atoms): 206 s on 16 vCPUs (AMD EPYC).", "RPBE search for the perfect crystal's volume, in the DFT code (2 atoms): 6 s on 8 vCPUs (AMD EPYC).", "RPBE single points on r²SCAN's structures, in the DFT code (36 atoms): 227 s on 16 vCPUs (AMD EPYC).", "LDA search for the perfect crystal's volume, in the DFT code (2 atoms): 5 s on 8 vCPUs (AMD EPYC).", "LDA single points on r²SCAN's structures, in the DFT code (36 atoms): 202 s on 16 vCPUs (AMD EPYC)."]}